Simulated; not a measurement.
{"formula": "CrVS4", "space_group": "P-6m2", "property": "spontaneous polarisation and its reversal", "method": {"name": "the symmetry of the structure as r²SCAN+rVV10 relaxed it, within 0.03 Å", "program": "dft", "known_error": "A shallow polar well can be lost in this method, as that of SbSI, a real ferroelectric, was in our tests."}, "notes": ["The remaining notes are on the crystal's structure and ground state.", "r²SCAN+rVV10 can choose the wrong magnetic order, or give one to a crystal that really has none."], "caution": "The crystal's structure or ground state is in some doubt; see the notes after the results.", "values": {"spontaneous_polarisation_μC_per_cm2": 0}, "structure": {"cell": {"a": 3.147, "c": 12.162}, "sites": [["Cr", "1a", 0, 0, 0], ["V", "1d", "1/3", "2/3", 0.5], ["S", "2g", 0, 0, 0.3777], ["S", "2h", "1/3", "2/3", 0.1188]], "relaxed_in": "r²SCAN+rVV10", "starting_structure": "a guess, made by putting other elements into another crystal's structure, and relaxing or resizing it with learned potentials"}, "ground_state": {"method": "r²SCAN+rVV10", "program": "dft", "energy_above_hull_meV_per_atom": 103, "magnetic_order": "ferrimagnetic"}, "notes_on_the_results": {"notes": ["The polar starting structure relaxes into one that isn't polar, and so has nothing to reverse.", "The remaining notes are on the crystal's structure and ground state.", "The crystal's relaxation began in space group P3m1 with 6 atoms in the primitive cell, and ended within 0.03 Å of the higher symmetry of space group P-6m2.", "In its magnetic order, a distortion strains the crystal by up to 0.2% and shifts atoms by up to 0.01 Å, which is averaged out in the structure that is given.", "Calculated moments can open a gap as narrow as this crystal's in one that is really a metal, as r²SCAN's do in TaSe₂, though a real gap may also be wider."]}}